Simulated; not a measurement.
{"film": "amorphous In–Ga–Zn oxide (In:Ga:Zn = 4:1:1)", "defect": "an oxygen vacancy", "series": "Oxygen vacancies in amorphous In–Ga–Zn oxide (In:Ga:Zn = 4:1:1), from site to site", "method": "Plane-wave PAW DFT in our DFT code, at the one k-point (¼, ¼, ¼) and at the film's own fixed lattice. r²SCAN found the structures, with the middle of a smooth cutoff at 330 eV in the searches and then at 540 eV. HSE06, DD-PBE0 and HISS are single points at those structures, at 510 eV. DD-PBE0 has 1/ε∞ = 0.257 of exact exchange, by the film's calculated ε∞, and HISS is a double range-separated hybrid. An even number of electrons was relaxed without spin, and then tested for a lower magnetic state in r²SCAN, but in the hybrids only at saddles with a narrow gap. \"HSE06, relaxed\" is no single point, but has each structure converged again in HSE06. At each charge DFT relaxed starting structures about the site, and for a full shell that stayed there a learned potential proposed more. The lowest form at the site was taken, which needn't be the lowest in the cell. Where hops were searched, it then settled, step by step, into any lower minimum that it reaches with its electrons kept, either over less than 0.2 eV or, if that minimum is no hop away, by a way no higher than its lowest hop. Values are for the settled form unless they say otherwise. A vacancy lies at that O site of the perfect film which is left over when all O are matched to those by the least movement, so it can move while trapped electrons stay on some of the same metals. An ionised one often settles at another site, and its main level then includes that move. Annealing, which wasn't done, would let an ionised one find lower sites and the glass close up further about it, and so raise its levels. A hop moves an O or H by over 1.5 Å to another site, or changes what an H is bonded to. It keeps any trapped electrons at every minimum and saddle on its way, and in r²SCAN has a barrier back of at least 0.15 eV. Its barrier is r²SCAN's highest saddle over the start, with no zero-point energy or correction for images. Where it has several, those within 0.1 eV of that one were tested too, and some lower ones, as where its prefactor is large. Its rate adds the waiting time over any of them that lengthens the wait by a quarter or more in some method. An untested one may still be the slowest. A rate is along that one way, and counts no time in any minimum but the start. A hop's end may fall further. A single hop may be undone, so these aren't the activation energies of diffusion. Climbing-image nudged elastic bands (NEBs) ran towards the likeliest neighbouring minima. A saddle was sought at each hump, and any that converged was relaxed down both sides, until saddles, or NEBs with no hump, joined the two ends, or a few rounds had run. The lowest hops found are given, with each sort of end in turn. Rates are from harmonic transition-state theory with quantum modes and no thermal expansion, times Skodje and Truhlar's tunnelling factor for a parabolic barrier. A prefactor is one saddle's rate divided by exp(−barrier/kT), so it includes the zero-point energy, which the barrier leaves out. Every method's rate has r²SCAN's prefactor, in which any other mode within 15 cm⁻¹ of zero counts as 15. The modes are the whole cell's, at the lower cutoff. Structures and charges are r²SCAN's. In, Ga and Zn count as bonded to O within 2.65, 2.35 and 2.5 Å, and to H within 2.45, 2.2 and 2.25. A bond to O is broken or made if it passes that by 0.15 Å on both sides. Coordinates are in Å from the O, the vacant site, the H or the middle of two H.", "film's_making": "The film is modelled by 7 cubic, periodic and stoichiometric cells of 174 atoms, with no surface and no hydrogen of their own. A learned potential cooled each from a melt, at 10 K/ps from 1,900 to 700 K, at no pressure. 1 more of this film's cells was dropped for beginning to crystallise. r²SCAN relaxed the cells to zero pressure, though a cube keeps a shear stress of about 1 GPa, and aged them: it put a vacancy (neutral, and +2) or a proton at each O, or a hydride beside each metal atom, relaxed, undid that and relaxed again, and kept any form that was over 0.04 eV lower with no O–O or metal–metal bond. A wider search can still find lower ones. A sputtered or ALD film isn't made so, and its structure may differ.", "known_errors": "At 34 sites r²SCAN's search was repeated with twice the effort and another seed. Of their 50 lowest barriers, 37 stayed within 0.05 eV. The rest moved by a median of 24%, and three several-fold, mostly as the defect began in another form. At the full cutoff and with opposite finite differences, 12 hops' r²SCAN prefactors moved by 0.08 of a decade (root mean square; 20%), but the harmonic approximation itself wasn't tested. Converged again in cells eight times as large, in r²SCAN at the lower cutoff, 61 barriers moved by 0.10 eV (root mean square; 12% of their mean), and most where the defect rearranges the film widely. Nine more had saddles whose filled level lay over r²SCAN's conduction edge or within 0.3 eV of it, and at least four of those ionised. Even with their electrons kept at the defect, the nine fell by 25% on average (17% in HSE06 at those structures), and two by over 75%. At the same structures, 31 r²SCAN barriers differed in VASP by 0.05 eV (root mean square; 6%). Against the RPA at the same structures, 36 barriers of defects with H were on average 12% lower in r²SCAN, and 7 to 8% in HSE06 and DD-PBE0, while HISS's scattered by 12%. For 24 of bare vacancies, the root mean square difference was 5% in HSE06 and DD-PBE0, 10% in r²SCAN and 14% in HISS. ", "lab_check": "We found no measured barrier or rate that is known to be this defect's, so these values are unchecked. Models of films' anneals and transistors' drift that were built on like calculations have missed their tests against measurements.", "cell": {"atoms": "In48 Ga12 Zn12 O102", "side_Å": 13.05, "film's_density_g/cm³": 6.37}, "site": "cell 4, site 168 (In2GaZn), an O that was chosen at random, apart from its cell's others, but its defect then led to a lower form of the cell, in which it needn't be a typical one", "charges": [{"charge": "+2", "start": {"vacant_O_site_in_the_perfect_film,_which_isn't_the_chosen_one": {"its_metals_(and_how_many_O_each_has)": "Zn at 2.02 Å (5 O), In at 2.15 Å (6 O), In at 2.17 Å (6 O), In at 2.20 Å (5 O)", "Bader_charge_e": -1.3, "electron's_potential_energy_over_the_mean_at_O_eV": 0.32}}, "search": "13 relaxations at neighbouring places, 21 NEBs and 20 saddles", "hops": [{"hop": "the vacancy moves", "saddles_on_the_way": 2, "at_the_highest": "a rearrangement on the way", "film's_change": {"furthest_move": "O by 1.62 Å", "move_over_0.5_Å": "8 O, 2 In and 1 Zn", "bonds_broken": "6 In–O, 1 Ga–O and 2 Zn–O", "bonds_made": "6 In–O and 1 Zn–O"}, "saddle": {"its_unstable_mode_moves_most": "In", "moving_O's_metals": "Zn at 1.95 Å (5 O), In at 2.03 Å (4 O), Ga at 2.08 Å (5 O)", "atoms_within_3.5_Å_of_the_moving_O_xyz": "O 0.00 0.00 0.00; Zn 0.56 -0.70 -1.73; In -0.15 2.00 0.30; Ga 1.48 -1.04 1.04; O 0.65 -2.39 0.07; In -2.50 -0.67 0.70; O 1.08 0.06 2.50; O -1.82 0.77 1.96; O 2.23 0.35 -2.04; O -0.76 -0.20 -3.08; O 1.01 2.91 -1.21; O 3.23 -0.89 0.39; O -1.68 -1.95 2.33; O -3.34 0.56 -0.80", "imaginary_wavenumber_cm⁻¹": 77}, "end": {"metals_about_the_emptied_site": "In4"}, "end_over_the_start_eV": {"r²SCAN": -0.64, "HSE06": -0.58, "DD-PBE0": -0.59, "HISS": -0.6, "HSE06, relaxed": -0.59}, "barrier_eV": {"r²SCAN": 0.35, "HSE06": 0.41, "DD-PBE0": 0.41, "HISS": 0.5, "HSE06, relaxed": 0.41}, "barrier's_range_across_methods": {"eV": 0.15, "percent_of_their_mean": 37}, "zero-point_change_eV": -0.03, "rates": {"100 °C": {"prefactor_THz": 8.2, "log10_of_the_rate_per_second": {"r²SCAN": 8.2, "HSE06": 7.4, "DD-PBE0": 7.3, "HISS": 6.2, "HSE06, relaxed": 7.4}, "range_in_decades": 2.1}, "250 °C": {"prefactor_THz": 7.3, "log10_of_the_rate_per_second": {"r²SCAN": 9.5, "HSE06": 8.9, "DD-PBE0": 8.9, "HISS": 8.1, "HSE06, relaxed": 8.9}, "range_in_decades": 1.5}, "400 °C": {"prefactor_THz": 7.0, "log10_of_the_rate_per_second": {"r²SCAN": 10.3, "HSE06": 9.8, "DD-PBE0": 9.8, "HISS": 9.1, "HSE06, relaxed": 9.8}, "range_in_decades": 1.1}}}, {"hop": "the vacancy moves", "saddles_on_the_way": 1, "film's_change": {"furthest_move": "O by 2.24 Å", "move_over_0.5_Å": "4 O and 2 In", "bonds_broken": "4 In–O and 1 Ga–O", "bonds_made": "4 In–O and 1 Zn–O"}, "saddle": {"its_unstable_mode_moves_most": "O", "moving_O's_metals": "Zn at 2.01 Å (5 O), In at 2.12 Å (6 O), In at 2.17 Å (6 O)", "atoms_within_3.5_Å_of_the_moving_O_xyz": "O 0.00 0.00 0.00; Zn 1.48 0.99 -0.94; In 0.78 -0.24 1.96; In -1.50 -0.35 -1.53; O -0.46 1.55 -1.95; O 2.19 1.28 0.99; In -0.85 2.79 -0.30; O -1.35 -2.64 -0.66; O 0.21 -2.25 2.07; O -1.34 0.19 2.84; In -2.86 0.07 1.36; O -2.55 1.96 0.55", "imaginary_wavenumber_cm⁻¹": 49}, "end": {"metals_about_the_emptied_site": "In4"}, "end_over_the_start_eV": {"r²SCAN": 0.46, "HSE06": 0.57, "DD-PBE0": 0.57, "HISS": 0.65, "HSE06, relaxed": 0.48}, "barrier_eV": {"r²SCAN": 0.69, "HSE06": 0.81, "DD-PBE0": 0.82, "HISS": 0.9, "HSE06, relaxed": 0.75}, "barrier's_range_across_methods": {"eV": 0.21, "percent_of_their_mean": 27}, "zero-point_change_eV": -0.06, "rates": {"100 °C": {"prefactor_THz": 230.0, "log10_of_the_rate_per_second": {"r²SCAN": 5.0, "HSE06": 3.4, "DD-PBE0": 3.3, "HISS": 2.2, "HSE06, relaxed": 4.3}, "range_in_decades": 2.9}, "250 °C": {"prefactor_THz": 200.0, "log10_of_the_rate_per_second": {"r²SCAN": 7.6, "HSE06": 6.5, "DD-PBE0": 6.4, "HISS": 5.6, "HSE06, relaxed": 7.1}, "range_in_decades": 2.0}, "400 °C": {"prefactor_THz": 190.0, "log10_of_the_rate_per_second": {"r²SCAN": 9.1, "HSE06": 8.2, "DD-PBE0": 8.2, "HISS": 7.5, "HSE06, relaxed": 8.7}, "range_in_decades": 1.6}}}, {"hop": "the vacancy moves", "saddles_on_the_way": 1, "film's_change": {"furthest_move": "O by 2.86 Å", "move_over_0.5_Å": "3 O and 1 In", "bonds_broken": "5 In–O and 1 Ga–O", "bonds_made": "2 In–O and 1 Zn–O"}, "saddle": {"its_unstable_mode_moves_most": "O", "moving_O's_metals": "In at 2.13 Å (6 O), In at 2.18 Å (5 O), In at 2.26 Å (6 O)", "atoms_within_3.5_Å_of_the_moving_O_xyz": "O 0.00 0.00 0.00; In -1.24 1.63 -0.59; In 0.13 -1.44 1.63; In -0.60 -1.51 -1.56; O 0.54 -2.59 -0.10; In 2.39 0.27 -1.22; O -1.51 0.28 -2.23; O 1.21 -0.85 -2.56; O 0.18 0.04 3.02; O 2.85 -0.98 0.40; O -0.65 2.56 1.72; O -3.09 1.15 0.45; O 0.00 3.34 -0.73", "imaginary_wavenumber_cm⁻¹": 80}, "end": {"metals_about_the_emptied_site": "In4"}, "end_over_the_start_eV": {"r²SCAN": 0.3, "HSE06": 0.24, "DD-PBE0": 0.23, "HISS": 0.11, "HSE06, relaxed": 0.23}, "barrier_eV": {"r²SCAN": 0.83, "HSE06": 0.89, "DD-PBE0": 0.9, "HISS": 0.97, "HSE06, relaxed": 0.89}, "barrier's_range_across_methods": {"eV": 0.15, "percent_of_their_mean": 16}, "zero-point_change_eV": -0.03, "rates": {"100 °C": {"prefactor_THz": 38.0, "log10_of_the_rate_per_second": {"r²SCAN": 2.4, "HSE06": 1.5, "DD-PBE0": 1.5, "HISS": 0.4, "HSE06, relaxed": 1.6}, "range_in_decades": 2.0}, "250 °C": {"prefactor_THz": 37.0, "log10_of_the_rate_per_second": {"r²SCAN": 5.6, "HSE06": 5.0, "DD-PBE0": 4.9, "HISS": 4.2, "HSE06, relaxed": 5.0}, "range_in_decades": 1.4}, "400 °C": {"prefactor_THz": 37.0, "log10_of_the_rate_per_second": {"r²SCAN": 7.4, "HSE06": 6.9, "DD-PBE0": 6.8, "HISS": 6.3, "HSE06, relaxed": 6.9}, "range_in_decades": 1.1}}}]}, {"charge": "0", "start": {"vacant_O_site_in_the_perfect_film": {"its_metals_(and_how_many_O_each_has)": "Ga at 2.01 Å (5 O), Zn at 2.05 Å (5 O), In at 2.12 Å (5 O), In at 2.24 Å (5 O)", "Bader_charge_e": -1.31, "electron's_potential_energy_over_the_mean_at_O_eV": -0.19}, "trapped_electrons": {"of_the_highest_filled_level": "Ga with 3 O has 18% (and gains 0.65 e), In with 4 O has 14% (and gains 0.48 e)", "closest_of_those_metals": "Ga–In at 2.77 Å, against 3.60 in the perfect film"}}, "search": "12 relaxations at neighbouring places, 10 NEBs and 12 saddles", "ionising": "It can give electrons to the conduction band. In r²SCAN the lowest such way found has its top 0.05 eV over the start. That is only an upper bound, and has no rate, since the band lies well over its true edge at this k-point.", "hops": "None with a converged saddle and its electrons trapped all the way was found within about 3.5 eV, which doesn't show that there is none."}], "note_on_the_runs": "A run of rough relaxations has up to four, with the time of all and the steps of the longest.", "run_times": ["rough r²SCAN relaxations of a search, in our DFT code, 18 runs (173 atoms): 116 to 573 s each on 8 vCPUs (AMD EPYC).", "rough r²SCAN bands, with their saddles and descents, in our DFT code, 112 runs (173 atoms): 84 to 2,148 s each on 8 vCPUs (AMD EPYC, Intel Xeon).", "r²SCAN saddle search and single point, in our DFT code, 4 runs (173 atoms): 296 to 377 s each on 8 vCPUs (AMD EPYC).", "single points in HSE06, DD-PBE0, HISS, with the search for lower states, in our DFT code, 6 runs (173 atoms): 41 to 54 s each on one H200.", "HSE06 saddle search and single point, in our DFT code, 3 runs (173 atoms): 28 to 42 s each on one H200.", "r²SCAN relaxation and single point, in our DFT code, 3 runs (173 atoms): 302 to 311 s each on 8 vCPUs (AMD EPYC).", "HSE06 relaxation and single point, in our DFT code, 3 runs (173 atoms): 25 to 28 s each on one H200.", "the whole cell's rough r²SCAN force constants, by finite differences, in our DFT code, 4 runs (173 atoms): 176 to 206 s each on one H200."]}